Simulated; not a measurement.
{"material": "amorphous Y₄₃Si₃₇Al₁₃Ti₇ oxide", "family": "silicate, aluminate and oxynitride glasses", "design": {"Al": 13, "Mg": 0, "Sr": 0, "La": 0, "Y": 43, "Sc": 0, "Ta": 0, "Ti": 7, "nitrogen": 0}, "nominal_atomic_percent": {"Y": 15.81, "Si": 13.6, "Al": 4.78, "Ti": 2.57, "O": 63.23}, "method": "One small cell of this glass, which a learned potential quenched from the melt. r²SCAN in the DFT code relaxed the atoms without spin, in a cell whose volume the potential had set, and HSE06 was run on the result. A gap lies between a cell's highest filled and lowest empty levels at Γ, so tail and defect states count. The formation energy is from the elements' crystals and O₂ and N₂ molecules, with no correction. The quench is many orders of magnitude faster than any real melt's, and the glass has no hydrogen or pores, so a deposited film may be denser or lighter. This composition may crystallise or unmix when it is really melted.", "check_against_measurements": "None of these values has been checked against measurements.", "atoms_in_the_cell": {"Al": 4, "O": 50, "Si": 11, "Ti": 2, "Y": 12}, "shows_crystalline_order": false, "formation_energy_ev_per_atom": -3.348, "r2scan_gap_ev": 4.135, "hse06_gap_ev": 5.423, "relaxation": {"converged": true, "steps": 7, "energy_change_ev": -0.109, "largest_force_left_ev_per_angstrom": 0.055}, "structure_from_the_learned_potential": {"cubic_cell_side_angstrom": 10.173, "positions_angstrom": {"Al": [[0.943, 2.317, 2.244], [5.021, 5.12, 0.672], [3.426, 2.451, 3.983], [3.65, 6.116, 6.447]], "O": [[7.268, 1.635, 2.054], [2.825, 9.213, 4.576], [2.157, 6.424, 5.684], [1.138, 0.258, 6.245], [7.015, 8.354, 0.601], [5.102, 2.572, 3.378], [6.194, 5.444, 9.509], [0.444, 8.348, 7.664], [6.076, 8.58, 6.28], [8.178, 7.162, 8.385], [2.42, 1.552, 2.855], [7.093, 4.067, 7.446], [4.207, 8.297, 1.031], [7.668, 3.936, 4.858], [4.345, 7.287, 7.633], [2.134, 6.348, 2.486], [0.441, 5.179, 7.893], [9.747, 8.627, 5.18], [3.21, 4.6, 7.273], [3.266, 1.589, 5.457], [1.42, 3.925, 1.785], [5.514, 9.644, 8.628], [9.691, 2.232, 3.246], [3.608, 9.815, 7.076], [5.042, 5.686, 5.499], [2.611, 4.033, 4.115], [3.465, 5.23, 9.847], [9.967, 2.883, 6.789], [5.93, 3.541, 1.028], [8.543, 10.003, 6.882], [10.118, 0.765, 8.647], [0.549, 1.581, 0.729], [5.829, 6.392, 1.765], [10.07, 5.384, 4.541], [7.944, 5.201, 2.761], [7.649, 0.983, 4.579], [9.685, 9.36, 0.379], [8.536, 4.15, 9.934], [8.919, 9.947, 2.8], [4.786, 3.044, 8.871], [4.045, 4.704, 2.172], [2.18, 9.819, 9.957], [7.424, 1.802, 8.78], [2.309, 2.812, 8.99], [1.282, 8.895, 2.224], [7.683, 6.515, 5.05], [9.28, 7.475, 2.428], [0.229, 6.734, 10.127], [5.78, 8.814, 3.02], [4.755, 1.091, 1.173]], "Si": [[4.906, 8.814, 7.356], [9.83, 8.895, 1.962], [3.434, 3.971, 8.752], [5.758, 8.044, 1.575], [10.05, 9.443, 6.577], [2.493, 4.774, 2.607], [5.74, 2.166, 1.896], [0.669, 0.256, 9.966], [8.398, 1.289, 3.179], [2.682, 0.116, 5.779], [8.484, 5.251, 4.299]], "Ti": [[6.898, 3.57, 9.202], [9.963, 6.782, 8.382]], "Y": [[8.145, 6.201, 0.817], [6.595, 6.159, 7.131], [3.931, 0.96, 9.236], [3.461, 9.781, 2.535], [1.2, 4.327, 5.99], [0.055, 3.034, 8.974], [7.782, 9.76, 9.005], [1.064, 7.398, 4.168], [2.3, 7.263, 0.462], [7.518, 8.808, 4.633], [8.0, 2.28, 6.378], [5.831, 4.903, 3.67]]}}, "structure_relaxed_by_dft": {"cubic_cell_side_angstrom": 10.173, "positions_angstrom": {"Al": [[0.934, 2.331, 2.237], [5.032, 5.096, 0.674], [3.409, 2.45, 3.978], [3.652, 6.127, 6.443]], "O": [[7.269, 1.628, 2.077], [2.822, 9.238, 4.549], [2.154, 6.437, 5.687], [1.125, 0.257, 6.224], [6.997, 8.348, 0.596], [5.093, 2.549, 3.379], [6.198, 5.433, 9.511], [0.479, 8.343, 7.661], [6.05, 8.601, 6.244], [8.186, 7.2, 8.397], [2.415, 1.553, 2.844], [7.147, 4.087, 7.471], [4.199, 8.256, 1.018], [7.668, 3.928, 4.872], [4.362, 7.295, 7.623], [2.143, 6.33, 2.493], [0.346, 5.19, 7.85], [9.749, 8.609, 5.188], [3.185, 4.635, 7.297], [3.256, 1.603, 5.466], [1.415, 3.935, 1.761], [5.516, 9.645, 8.611], [9.687, 2.265, 3.247], [3.591, 9.809, 7.062], [5.051, 5.657, 5.524], [2.594, 4.022, 4.105], [3.469, 5.229, 9.866], [9.952, 2.866, 6.795], [5.965, 3.542, 1.04], [8.545, 9.974, 6.897], [10.136, 0.755, 8.639], [0.517, 1.587, 0.733], [5.845, 6.378, 1.781], [10.07, 5.384, 4.55], [7.946, 5.199, 2.781], [7.685, 0.965, 4.587], [9.708, 9.343, 0.363], [8.531, 4.169, 9.936], [8.962, 9.966, 2.781], [4.786, 3.067, 8.868], [4.054, 4.684, 2.176], [2.194, 9.865, 9.99], [7.446, 1.801, 8.767], [2.298, 2.825, 8.989], [1.288, 8.843, 2.205], [7.686, 6.507, 5.059], [9.257, 7.484, 2.424], [0.24, 6.721, 10.12], [5.758, 8.819, 3.001], [4.767, 1.1, 1.156]], "Si": [[4.901, 8.825, 7.341], [9.833, 8.887, 1.945], [3.423, 3.977, 8.758], [5.749, 8.029, 1.575], [10.056, 9.429, 6.579], [2.501, 4.756, 2.601], [5.751, 2.17, 1.896], [0.671, 0.272, 9.971], [8.415, 1.292, 3.188], [2.666, 0.121, 5.766], [8.481, 5.24, 4.318]], "Ti": [[6.93, 3.588, 9.197], [9.957, 6.803, 8.375]], "Y": [[8.132, 6.178, 0.819], [6.606, 6.164, 7.15], [3.939, 0.998, 9.235], [3.451, 9.782, 2.507], [1.18, 4.331, 6.004], [0.031, 3.045, 8.972], [7.804, 9.757, 9.022], [1.05, 7.384, 4.155], [2.277, 7.252, 0.488], [7.533, 8.812, 4.643], [7.995, 2.268, 6.405], [5.837, 4.892, 3.684]]}}, "run_times": ["a learned potential's quench at 7 K/ps in LAMMPS, 4 melts to a run, 4 runs (397 to 400 atoms): 4,037 to 4,816 s each on 4 vCPUs (AMD EPYC).", "a learned potential's quench of 6 small cells in LAMMPS (79 atoms): 176 s on 4 vCPUs (AMD EPYC).", "r²SCAN relaxation, 6 runs (76 to 79 atoms): 19 to 79 s each on 16 vCPUs (AMD EPYC, Intel Xeon).", "r²SCAN single point, 6 runs (76 to 79 atoms): 5 to 10 s each on 16 vCPUs (AMD EPYC, Intel Xeon).", "HSE06 single point, 6 runs (76 to 79 atoms): 15 to 57 s each on 16 vCPUs (AMD EPYC, Intel Xeon)."]}